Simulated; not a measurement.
{"formula": "SrB12Cl12", "space_group": "P31c", "property": "orbital make-up of the electronic states", "method": {"name": "r²SCAN, with Löwdin's projections of the states", "program": "our DFT code", "known_error": "In our tests on 61 crystals, our DFT code and VASP agreed within 0.05 eV on a centre and 1 point on a share nine times in ten, but another choice of orbitals often changes a share by 10 to 60% of itself, and typically moves a centre by 0.1 eV, or by 0.3 for an early metal's d and 0.7 for a metal's p."}, "notes": ["Our DFT code projects the states on free atoms' orbitals, made orthogonal by Löwdin's method, and our own script averages over energy, so counts and shares are approximate.", "A shell's centre is the mean energy of the middle 80% of its filled states, over all its element's atoms, and its marks are the means around their 10% and 90% points. Its count includes its share of the bonds, so a formally empty shell has one too.", "Energies are from the valence-band top, and states are counted down to −17 eV. A shell may have gaps between its marks, so its centre is a mean and needn't be a level. Weight in a distant band can pull a mark far out, and the centre too.", "The shares of the highest filled and the lowest empty state are means over any states that are degenerate with them. Those within 0.3 eV can differ, since a flatter band nearby can outweigh that state.", "The empty d shell of Sr is projected on for the shares, and not for the counts.", "The d shell of Sr is wide enough to take in part of the neighbours' states, so its weight in the filled states can be too high.", "The remaining notes are on the crystal's structure and ground state.", "The gap in r²SCAN is typically 20 to 30% too narrow, by our tests."], "caution": "Some of these results are doubtful; see the notes after them.", "structure": {"cell": {"a": 9.055, "c": 14.772}, "sites": [["Sr", "2b", "1/3", "2/3", 0.0017], ["B", "6c", 0.1257, 0.5256, 0.3441], ["B", "6c", 0.1905, 0.7326, 0.387], ["B", "6c", 0.2053, 0.5786, 0.4558], ["B", "6c", 0.2467, 0.7087, 0.2744], ["Cl", "6c", 0.038, 0.7956, 0.4131], ["Cl", "6c", 0.0638, 0.4778, 0.5493], ["Cl", "6c", 0.0962, 0.4729, 0.8248], ["Cl", "6c", 0.1619, 0.756, 0.1758]], "relaxed_in": "r²SCAN", "starting_structure": "a guess, made by putting other elements into another crystal's structure, and relaxing or resizing it with learned potentials"}, "values": {"filled_shells": {"B 2p": {"electrons_per_atom": 2.3, "centre_eV": null, "lower_mark_eV": null, "upper_mark_eV": -0.9}, "Cl 3p": {"electrons_per_atom": 5.3, "centre_eV": -2.56, "lower_mark_eV": -5.2, "upper_mark_eV": -0.9}}, "shares_within_0.3_eV_of_the_valence_band_top_percent": {"Cl 3p": 59, "B 2p": 37, "Sr 4d": 1, "the rest": 3}, "shares_within_0.3_eV_of_the_conduction_band_bottom_percent": {"Cl 3p": 33, "B 2p": 21, "Sr 4d": 1, "the rest": 46}, "shares_of_the_highest_filled_state_percent": {"Cl 3p": 61, "B 2p": 36, "the rest": 3}, "shares_of_the_lowest_empty_state_percent": {"Cl 3p": 29, "B 2p": 21, "the rest": 50}}, "ground_state": {"method": "r²SCAN", "program": "our DFT code", "energy_above_hull_meV_per_atom": 0, "magnetic_order": "none"}, "notes_on_the_results": {"notes": ["Part of B 2p lies far down, among the s bands, which pull its lower mark down to −14.3 eV, and can pull its centre too, which comes out at −5.90 eV, so neither is given as a value.", "The rest of the states lies in shells that aren't named, such as most elements' outer s, or in no orbital, as between the atoms. At the conduction-band bottom it is so large that the named shells are a poor description. Most metals' empty p shells aren't projected on, so their neighbours' counts and shares take in part of that weight."]}, "run_times": {"this_property": ["Our DFT code, r²SCAN single point with density of states, 2 runs (50 atoms, 48 k-points, 196-point k-mesh for the density of states): 74 s to 3.4 min each on 16 vCPUs.", "Of these, the runs added for the analysis of the shells (methods run: r²SCAN) used 54 vCPU-minutes.", "Of these, the runs added for the analysis of the band edges (methods run: r²SCAN) used 20 vCPU-minutes.", "A calculation may also rest on runs that weren't added for it."]}}